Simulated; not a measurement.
{"material": "Pm-3m LaB₆(111) on P4/nmm BaHfN₂(001)", "family": "metals on semiconductors and insulators", "design": {"substrate": "BaHfN2", "film": "LaB6", "fit": 1}, "method": "One abrupt interface between two stoichiometric slabs in vacuum, at 0 K, with the film strained to the substrate. Indices are on the axes of each space group's standard setting. Each crystal was relaxed beforehand in r²SCAN+rVV10 in VASP. The learned potential PET-MAD ranked its faces and endings, and with D3 chose the arrangement, and but for magnetic metals and some other magnets set the film's thinning and inner displacements and each slab's far face, which DFT holds as they are. r²SCAN+rVV10 in our DFT code (PAW, 480 eV, dipole correction) relaxed up to 6 Å on each side of the interface, and the same atoms of each slab alone, for up to three pairs of endings. The values are those of the pair with the highest work of separation less the cost of its two cuts, which is the potential's less what the bare slabs gain in DFT. Band edges are those of the unstrained bulk crystals in HSE06, plus any spin–orbit shift from r²SCAN in VASP, lined up by the atoms' potentials in each slab's middle, and followed to the interface along any field there.", "check_against_measurements": {"summary": "The barriers were compared with published measurements on 249 pairs, whatever face was measured and with a pair's two barriers related by its measured gap, and were 0.45 eV off for electrons and 0.53 for holes (root mean square), with the largest misses on wide gaps. Their differences between two substrates under one metal beat predicting none, though for electrons only narrowly without the gaps of over 5 eV, but those between two metals on one substrate didn't: they were 0.44 eV off against 0.38, though 70% of those measured at 0.2 eV or more had the right sign. The works were compared with those of 62 pairs, mostly from liquid drops on ceramics or glass and then raised by 28% (the median by which the solid metals' calculated surface energies exceed their liquids' measured surface tensions), and were 0.76 J/m² too high on average, most of all on nitrides, SiC and diamond, and their differences were worse than predicting none (1.04 against 0.54 J/m²). The dipole is unchecked. Where two metals' barriers were calculated to differ by 0.65 eV or more, the measured difference was typically a third of that, so a ranking of metals is the calculation's, and may not hold in real contacts. The 25 electron barriers that were calculated at 0.6 eV or less, with 1.5 eV or more for holes, were 0.5 eV too low on average. About a fifth of the library was added after this comparison: most of its magnets, ordered alloys and semimetals, every crystal of over 24 atoms, and those with Pr, Nd or a noble gas. Eleven electron barriers with those metals, seven of them Cr's, were then 0.77 eV off, or 0.43 without Cr on BN, which was 2.2 eV too low. Three more were stopped unfinished.", "properties": {"electron barrier": {"bar": "missed, with an error in a change of substrate of 0.63 eV, against a bar of 0.40 and 1.31 for predicting no change", "least_change_taken_as_resolved": "0.65 eV"}, "hole barrier": {"bar": "missed, with an error in a change of substrate of 0.80 eV, against a bar of 0.40 and 1.71 for predicting no change", "least_change_taken_as_resolved": "0.8 eV"}}, "failed": {"a barrier's change between two metals on one substrate": "an error of 0.44 eV, against a bar of 0.40 and 0.38 for predicting no change", "work of separation": "an error in a change of 1.04 J/m², against a bar of 0.45 and 0.54 for predicting no change"}}, "known_limit": "Against measurements of liquid metals on crystals with a gap, this method's works of separation did worse than predicting no change. They are those of ideal, clean faces, and can be many times the measured ones, above all on diamond, SiC and nitrides.", "warnings": ["Nothing tests how far the two crystals would react in time, or whether this interface could be grown. Other faces, endings or oxygen contents can give very different values."], "caution": "Some of these results are doubtful; see the notes after them.", "substrate": {"formula": "BaHfN2", "space_group": "P4/nmm", "lattice_lengths_A": [4.123, 4.123, 8.356], "face": "(001)", "cells_in_the_ending": 1, "outer_planes_before_relaxing": "BaN, Hf at 2.2 Å, N₂ at 2.9 Å", "on_the_relaxed_bare_face": "each element's outermost atom lies at a depth of 0.0 Å for Ba, 0.3 Å for N and 2.3 Å for Hf", "hse06_gap_eV": 2.14, "r2scan_rvv10_gap_without_spin_orbit_coupling_eV": 1.6, "spin_orbit_coupling_included": true, "bare_ionisation_energy_eV": 2.51, "bare_electron_affinity_eV": 0.37}, "film": {"formula": "LaB6", "space_group": "Pm-3m", "lattice_lengths_A": [4.148, 4.148, 4.148], "face": "(111)", "cells_in_the_ending": 1, "outer_planes_before_relaxing": "B₃, La at 0.5 Å, B₃ at 1.0 Å, B₃ at 2.4 Å", "on_the_relaxed_bare_face": "each element's outermost atom lies at a depth of 0.0 Å for B and 0.5 Å for La", "note": "The lattice lengths are the unstrained crystal's, and the bare levels the strained film's.", "bare_work_function_eV": 4.03}, "fit": "3 cells of LaB₆(111) on 5 of BaHfN₂(001), with [10-1] along [110], in 85.0 Å² and 225 atoms; the film is strained by −0.6% and −4.4% in the plane and +1.9% along its normal", "values": {"electron_barrier_eV": 1.8, "hole_barrier_eV": 0.34, "work_of_separation_J_per_m2": 0.58, "shortest_distance_across_A": 3.03, "interface_dipole_eV": 1.86}, "standard_errors": {"electron_barrier_eV": 0.2, "hole_barrier_eV": 0.2, "interface_dipole_eV": 0.2}, "definitions": {"electron_barrier_eV": "The substrate's conduction edge less the Fermi level.", "hole_barrier_eV": "The Fermi level less the substrate's valence edge.", "work_of_separation_J_per_m2": "The energy to part the interface into two relaxed slabs, with the film still strained.", "shortest_distance_across_A": "The shortest distance between an atom of the substrate and one of the film.", "interface_dipole_eV": "How far joining raises the film's levels against the substrate's, from where a common vacuum level puts them.", "standard_errors": "Rough allowances for tied endings, a field in a slab, charge in r²SCAN's bands or a semimetal's gap on the k-mesh. They aren't statistical, and leave out the method's own error."}, "search": ["the learned potential PET-MAD, with D3's dispersion, relaxed 32 placings, and has a work of separation of 0.74 J/m² for this one", "BaHfN₂ ends, before relaxing and in one cell of its face, in BaN, Hf at 2.2 Å, N₂ at 2.9 Å", "LaB₆ ends, before relaxing and in one cell of its face, in B₃, La at 0.5 Å, B₃ at 1.0 Å, B₃ at 2.4 Å"], "other_endings": [], "bonding": "shortest distance across 3.03 Å (B–Ba, the film's atom first); contacts within 1.17 times their covalent radii and 0.7 Å of both atoms' shortest: B–Ba 9.4 per nm² at 3.03–3.47 Å, La–Ba 2.4 per nm² at 3.63–3.90 Å", "structure": {"cell_A": [[4.123, 4.123, 0.0], [-12.368, 8.246, 0.0], [0.0, 0.0, 50.4]], "symbols": "Ba N Hf N N Hf N Ba Ba N Hf N N Hf N Ba Ba N Hf N N Hf N Ba Ba N Hf N N Hf N Ba Ba N Hf N N Hf N Ba Ba N Hf N N Hf N Ba Ba N Hf N N Hf N Ba Ba N Hf N N Hf N Ba Ba N Hf N N Hf N Ba Ba N Hf N N Hf N Ba Ba N Hf N N Hf N Ba Ba N Hf N N Hf N Ba Ba N Hf N N Hf N Ba Ba N Hf N N Hf N Ba Ba N Hf N N Hf N Ba B B B La B B B B B B La B B B B B B La B B B B B B La B B B B B B La B B B B B B La B B B B B B La B B B B B B La B B B B B B La B B B B B B La B B B B B B La B B B B B B La B B B B B B La B B B B B B La B B B B B B La B B B", "substrate_atoms": 120, "positions_from_the_learned_potential_A": [[-8.24, 10.3, 7.11], [-6.19, 8.24, 7.46], [-6.18, 8.24, 9.42], [-8.25, 8.24, 10.15], [-6.18, 10.3, 10.15], [-8.24, 10.31, 10.86], [-8.25, 10.31, 12.84], [-6.18, 8.25, 13.05], [-8.25, 10.31, 15.58], [-6.18, 8.25, 15.8], [-6.18, 8.25, 17.78], [-8.25, 8.25, 18.5], [-6.18, 10.31, 18.5], [-8.25, 10.31, 19.21], [-8.25, 10.31, 21.19], [-6.18, 8.25, 21.41], [-8.25, 10.31, 23.94], [-6.18, 8.25, 24.16], [-6.18, 8.24, 26.12], [-8.25, 8.24, 26.78], [-6.18, 10.31, 26.79], [-8.24, 10.3, 27.51], [-8.19, 10.26, 29.44], [-6.22, 8.21, 29.81], [-4.12, 6.18, 7.11], [-2.07, 4.12, 7.46], [-2.06, 4.12, 9.42], [-4.12, 4.12, 10.15], [-2.06, 6.18, 10.15], [-4.12, 6.18, 10.86], [-4.12, 6.18, 12.84], [-2.06, 4.12, 13.05], [-4.12, 6.18, 15.58], [-2.06, 4.12, 15.8], [-2.06, 4.12, 17.78], [-4.12, 4.12, 18.5], [-2.06, 6.18, 18.5], [-4.12, 6.18, 19.21], [-4.12, 6.18, 21.19], [-2.06, 4.12, 21.41], [-4.12, 6.18, 23.94], [-2.06, 4.12, 24.16], [-2.05, 4.12, 26.17], [-4.11, 4.1, 26.84], [-2.04, 6.17, 26.84], [-4.12, 6.19, 27.55], [-4.25, 6.34, 29.47], [-2.03, 4.09, 30.17], [-8.24, 6.18, 7.11], [-2.07, 8.24, 7.46], [-2.06, 8.24, 9.42], [-4.12, 8.24, 10.15], [-6.18, 6.18, 10.15], [-8.24, 6.18, 10.86], [-8.25, 6.18, 12.84], [-2.06, 8.25, 13.05], [-8.25, 6.18, 15.58], [-2.06, 8.25, 15.8], [-2.06, 8.25, 17.78], [-4.12, 8.25, 18.5], [-6.18, 6.18, 18.5], [-8.25, 6.18, 19.21], [-8.25, 6.18, 21.19], [-2.06, 8.25, 21.41], [-8.25, 6.18, 23.94], [-2.06, 8.25, 24.16], [-2.04, 8.23, 26.13], [-4.11, 8.24, 26.76], [-6.17, 6.18, 26.77], [-8.22, 6.17, 27.47], [-8.2, 6.19, 29.41], [-6.35, 4.25, 30.11], [0.0, 2.06, 7.11], [-10.31, 8.24, 7.46], [-10.31, 8.24, 9.42], [-8.25, 12.37, 10.15], [-10.31, 10.3, 10.15], [0.0, 2.06, 10.86], [0.0, 2.06, 12.84], [-10.31, 8.25, 13.05], [0.0, 2.06, 15.58], [-10.31, 8.25, 15.8], [-10.31, 8.25, 17.78], [0.0, 0.0, 18.5], [2.06, 2.06, 18.5], [0.0, 2.06, 19.21], [0.0, 2.06, 21.19], [-10.31, 8.25, 21.41], [0.0, 2.06, 23.94], [-10.31, 8.25, 24.16], [-10.32, 8.26, 26.13], [-0.02, 0.02, 26.83], [2.04, 2.08, 26.83], [0.0, 2.06, 27.64], [0.07, 2.0, 29.6], [-10.16, 8.08, 29.85], [0.0, 6.18, 7.11], [2.05, 4.12, 7.46], [2.06, 4.12, 9.42], [0.0, 4.12, 10.15], [-2.06, 2.06, 10.15], [0.0, 6.18, 10.86], [0.0, 6.18, 12.84], [2.06, 4.12, 13.05], [0.0, 6.18, 15.58], [2.06, 4.12, 15.8], [2.06, 4.12, 17.78], [0.0, 4.12, 18.5], [-2.06, 2.06, 18.5], [0.0, 6.18, 19.21], [0.0, 6.18, 21.19], [2.06, 4.12, 21.41], [0.0, 6.18, 23.94], [2.06, 4.12, 24.16], [2.04, 4.15, 26.16], [-0.0, 4.14, 26.93], [-2.07, 2.07, 26.93], [-0.03, 6.22, 27.68], [-0.11, 6.31, 29.65], [2.18, 4.0, 29.91], [-0.74, 5.81, 43.29], [0.23, 1.85, 43.28], [-3.72, 2.82, 43.29], [1.78, 4.42, 42.86], [-1.17, 4.46, 42.5], [-0.74, 2.83, 42.48], [-2.38, 3.25, 42.49], [-1.7, 2.56, 41.01], [-2.13, 4.22, 41.02], [-0.48, 3.79, 41.01], [-0.53, 6.73, 40.49], [2.03, 5.42, 40.01], [2.46, 3.75, 40.0], [0.79, 4.18, 40.01], [1.48, 3.49, 38.55], [1.06, 5.13, 38.56], [2.73, 4.72, 38.56], [-1.45, 3.54, 38.06], [1.1, 2.22, 37.55], [0.16, 6.05, 37.53], [-0.13, 0.99, 37.54], [-0.81, 5.78, 36.09], [0.13, 1.96, 36.11], [-3.7, 2.9, 36.09], [1.76, 4.46, 35.59], [-1.21, 4.52, 35.09], [-0.78, 2.87, 35.09], [-2.43, 3.29, 35.09], [-1.74, 2.61, 33.62], [-2.17, 4.25, 33.62], [-0.53, 3.83, 33.61], [-0.52, 6.72, 33.21], [1.96, 5.38, 32.84], [2.37, 3.84, 32.87], [0.82, 4.24, 32.84], [-11.73, 8.56, 43.29], [-6.64, 8.72, 43.28], [-10.59, 9.69, 43.29], [-9.22, 7.17, 42.86], [-8.04, 11.33, 42.5], [-7.61, 9.7, 42.48], [-9.25, 10.12, 42.49], [-8.57, 9.43, 41.01], [-9.0, 11.09, 41.02], [-7.35, 10.66, 41.01], [0.85, 1.24, 40.49], [-8.97, 8.17, 40.01], [-8.53, 6.5, 40.0], [-10.2, 6.93, 40.01], [-5.39, 10.36, 38.55], [-9.94, 7.88, 38.56], [-8.26, 7.47, 38.56], [-8.32, 10.41, 38.06], [-5.76, 9.09, 37.55], [-10.84, 8.8, 37.54], [-7.0, 7.85, 37.54], [-11.81, 8.54, 36.1], [-6.74, 8.83, 36.12], [-10.57, 9.77, 36.1], [-9.26, 7.22, 35.57], [-8.07, 11.39, 35.12], [-7.65, 9.74, 35.12], [-9.3, 10.16, 35.12], [-8.6, 9.47, 33.64], [-9.02, 11.11, 33.65], [-7.39, 10.69, 33.64], [0.77, 1.31, 33.23], [-9.02, 8.14, 32.82], [-8.62, 6.59, 32.74], [-10.17, 6.99, 32.83], [-6.23, 7.18, 43.29], [-1.14, 7.35, 43.28], [-5.1, 8.32, 43.29], [-3.72, 5.8, 42.86], [-6.66, 5.83, 42.5], [-6.24, 4.2, 42.48], [-3.75, 8.75, 42.49], [-3.08, 8.06, 41.01], [-7.63, 5.59, 41.02], [-5.97, 5.16, 41.01], [-6.02, 8.11, 40.49], [-3.47, 6.79, 40.01], [-3.04, 5.12, 40.0], [-4.7, 5.55, 40.01], [-4.02, 4.87, 38.55], [-4.44, 6.51, 38.56], [-2.77, 6.1, 38.56], [-6.95, 4.91, 38.06], [-4.4, 3.6, 37.54], [-5.33, 7.42, 37.53], [-1.51, 6.48, 37.54], [-6.31, 7.15, 36.1], [-1.24, 7.45, 36.09], [-5.06, 8.39, 36.1], [-3.73, 5.82, 35.58], [-6.7, 5.88, 35.08], [-6.26, 4.23, 35.06], [-3.8, 8.78, 35.08], [-3.11, 8.1, 33.59], [-7.66, 5.62, 33.6], [-6.02, 5.19, 33.59], [-6.05, 8.14, 33.41], [-3.55, 6.77, 32.79], [-3.14, 5.22, 32.81], [-4.69, 5.63, 32.79]], "relaxed_positions_A": [[-8.24, 10.3, 7.11], [-6.19, 8.24, 7.46], [-6.18, 8.24, 9.42], [-8.25, 8.24, 10.15], [-6.18, 10.3, 10.15], [-8.24, 10.31, 10.86], [-8.25, 10.31, 12.84], [-6.18, 8.25, 13.05], [-8.25, 10.31, 15.58], [-6.18, 8.25, 15.8], [-6.18, 8.25, 17.78], [-8.25, 8.25, 18.5], [-6.18, 10.31, 18.5], [-8.25, 10.31, 19.21], [-8.25, 10.31, 21.19], [-6.18, 8.25, 21.41], [-8.25, 10.31, 23.94], [-6.18, 8.25, 24.16], [-6.18, 8.24, 26.12], [-8.25, 8.24, 26.8], [-6.18, 10.31, 26.8], [-8.24, 10.3, 27.5], [-8.21, 10.27, 29.44], [-6.2, 8.22, 29.76], [-4.12, 6.18, 7.11], [-2.07, 4.12, 7.46], [-2.06, 4.12, 9.42], [-4.12, 4.12, 10.15], [-2.06, 6.18, 10.15], [-4.12, 6.18, 10.86], [-4.12, 6.18, 12.84], [-2.06, 4.12, 13.05], [-4.12, 6.18, 15.58], [-2.06, 4.12, 15.8], [-2.06, 4.12, 17.78], [-4.12, 4.12, 18.5], [-2.06, 6.18, 18.5], [-4.12, 6.18, 19.21], [-4.12, 6.18, 21.19], [-2.06, 4.12, 21.41], [-4.12, 6.18, 23.94], [-2.06, 4.12, 24.16], [-2.05, 4.11, 26.17], [-4.11, 4.11, 26.84], [-2.04, 6.17, 26.84], [-4.12, 6.18, 27.52], [-4.23, 6.31, 29.45], [-2.04, 4.1, 30.1], [-8.24, 6.18, 7.11], [-2.07, 8.24, 7.46], [-2.06, 8.24, 9.42], [-4.12, 8.24, 10.15], [-6.18, 6.18, 10.15], [-8.24, 6.18, 10.86], [-8.25, 6.18, 12.84], [-2.06, 8.25, 13.05], [-8.25, 6.18, 15.58], [-2.06, 8.25, 15.8], [-2.06, 8.25, 17.78], [-4.12, 8.25, 18.5], [-6.18, 6.18, 18.5], [-8.25, 6.18, 19.21], [-8.25, 6.18, 21.19], [-2.06, 8.25, 21.41], [-8.25, 6.18, 23.94], [-2.06, 8.25, 24.16], [-2.04, 8.23, 26.13], [-4.12, 8.24, 26.76], [-6.18, 6.18, 26.77], [-8.23, 6.16, 27.47], [-8.21, 6.16, 29.42], [-6.32, 4.23, 30.04], [0.0, 2.06, 7.11], [-10.31, 8.24, 7.46], [-10.31, 8.24, 9.42], [-8.25, 12.37, 10.15], [-10.31, 10.3, 10.15], [0.0, 2.06, 10.86], [0.0, 2.06, 12.84], [-10.31, 8.25, 13.05], [0.0, 2.06, 15.58], [-10.31, 8.25, 15.8], [-10.31, 8.25, 17.78], [0.0, 0.0, 18.5], [2.06, 2.06, 18.5], [0.0, 2.06, 19.21], [0.0, 2.06, 21.19], [-10.31, 8.25, 21.41], [0.0, 2.06, 23.94], [-10.31, 8.25, 24.16], [-10.32, 8.26, 26.13], [-0.01, 0.02, 26.83], [2.05, 2.07, 26.83], [0.0, 2.06, 27.63], [0.07, 2.0, 29.61], [-10.17, 8.09, 29.79], [0.0, 6.18, 7.11], [2.05, 4.12, 7.46], [2.06, 4.12, 9.42], [0.0, 4.12, 10.15], [-2.06, 2.06, 10.15], [0.0, 6.18, 10.86], [0.0, 6.18, 12.84], [2.06, 4.12, 13.05], [0.0, 6.18, 15.58], [2.06, 4.12, 15.8], [2.06, 4.12, 17.78], [0.0, 4.12, 18.5], [-2.06, 2.06, 18.5], [0.0, 6.18, 19.21], [0.0, 6.18, 21.19], [2.06, 4.12, 21.41], [0.0, 6.18, 23.94], [2.06, 4.12, 24.16], [2.04, 4.14, 26.16], [-0.0, 4.13, 26.94], [-2.07, 2.06, 26.94], [-0.03, 6.21, 27.68], [-0.13, 6.32, 29.67], [2.17, 4.01, 29.81], [-0.73, 5.79, 43.29], [0.24, 1.84, 43.29], [-3.71, 2.8, 43.29], [1.79, 4.41, 42.86], [-1.16, 4.44, 42.5], [-0.73, 2.81, 42.49], [-2.37, 3.24, 42.5], [-1.69, 2.55, 41.01], [-2.12, 4.2, 41.03], [-0.47, 3.77, 41.02], [-0.52, 6.72, 40.49], [2.04, 5.4, 40.01], [2.47, 3.73, 40.01], [0.8, 4.17, 40.02], [1.49, 3.48, 38.56], [1.07, 5.12, 38.57], [2.74, 4.71, 38.57], [-1.44, 3.52, 38.07], [1.1, 2.22, 37.55], [0.17, 6.03, 37.54], [-0.14, 0.98, 37.55], [-0.81, 5.77, 36.11], [0.12, 1.96, 36.12], [-3.69, 2.89, 36.11], [1.74, 4.46, 35.64], [-1.2, 4.53, 35.08], [-0.77, 2.86, 35.08], [-2.45, 3.29, 35.08], [-1.74, 2.61, 33.62], [-2.18, 4.27, 33.63], [-0.51, 3.83, 33.63], [-0.52, 6.73, 33.16], [1.96, 5.39, 32.8], [2.37, 3.85, 32.83], [0.83, 4.25, 32.81], [-11.72, 8.54, 43.29], [-6.63, 8.71, 43.29], [-10.58, 9.68, 43.29], [-9.21, 7.16, 42.86], [-8.03, 11.32, 42.5], [-7.6, 9.68, 42.49], [-9.24, 10.11, 42.5], [-8.56, 9.42, 41.01], [-8.99, 11.07, 41.03], [-7.34, 10.64, 41.02], [0.86, 1.22, 40.49], [-8.96, 8.15, 40.01], [-8.52, 6.48, 40.01], [-10.19, 6.91, 40.02], [-5.38, 10.35, 38.56], [-9.93, 7.87, 38.57], [-8.25, 7.46, 38.57], [-8.31, 10.39, 38.07], [-5.76, 9.08, 37.56], [-10.83, 8.78, 37.55], [-7.0, 7.84, 37.56], [-11.8, 8.52, 36.12], [-6.74, 8.83, 36.14], [-10.56, 9.77, 36.12], [-9.25, 7.22, 35.64], [-8.07, 11.4, 35.1], [-7.64, 9.73, 35.1], [-9.31, 10.16, 35.1], [-8.6, 9.47, 33.64], [-9.03, 11.12, 33.65], [-7.37, 10.7, 33.65], [0.78, 1.31, 33.19], [-9.02, 8.14, 32.79], [-8.61, 6.58, 32.7], [-10.16, 7.0, 32.8], [-6.22, 7.17, 43.29], [-1.13, 7.33, 43.29], [-5.09, 8.3, 43.29], [-3.71, 5.78, 42.86], [-6.66, 5.82, 42.5], [-6.23, 4.19, 42.49], [-3.74, 8.73, 42.5], [-3.07, 8.04, 41.01], [-7.62, 5.58, 41.03], [-5.96, 5.15, 41.02], [-6.01, 8.09, 40.49], [-3.46, 6.78, 40.01], [-3.03, 5.11, 40.01], [-4.7, 5.54, 40.02], [-4.01, 4.85, 38.56], [-4.43, 6.49, 38.57], [-2.76, 6.08, 38.57], [-6.94, 4.9, 38.07], [-4.39, 3.59, 37.55], [-5.32, 7.4, 37.54], [-1.51, 6.47, 37.55], [-6.3, 7.14, 36.11], [-1.25, 7.45, 36.12], [-5.05, 8.39, 36.11], [-3.75, 5.83, 35.63], [-6.69, 5.9, 35.08], [-6.25, 4.22, 35.06], [-3.81, 8.78, 35.08], [-3.11, 8.09, 33.61], [-7.67, 5.64, 33.62], [-6.0, 5.2, 33.61], [-6.05, 8.14, 33.38], [-3.54, 6.77, 32.75], [-3.13, 5.23, 32.76], [-4.68, 5.63, 32.75]], "largest_force_eV_per_A": 0.056}, "notes_on_the_results": {"warnings": ["The Fermi level has reached r²SCAN's own valence band, whose carriers hold it back, so the barriers are less sure. The edges are read just behind the relaxed atoms."]}, "run_times": ["structure search with the learned potential PET-MAD and D3 (225 atoms): 507 s on 16 vCPUs (AMD EPYC).", "r²SCAN+rVV10 potentials and edges of a bulk crystal in our DFT code (8 atoms): 6 s on 16 vCPUs (AMD EPYC).", "HSE06 band edges of a bulk crystal in our DFT code (8 atoms): 8 s on 16 vCPUs (Intel Xeon).", "r²SCAN+rVV10 relaxation of a slab in our DFT code, 3 runs (105 to 225 atoms): 163 to 4,191 s each on 16 vCPUs (Intel Xeon).", "r²SCAN+rVV10 single point of a slab in our DFT code, 3 runs (105 to 225 atoms): 65 to 1,039 s each on 16 vCPUs (Intel Xeon)."]}